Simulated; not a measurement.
{"material": "P6₃mc GaN(10-10) on P-3m1 SrZn₂As₂(10-11)", "family": "junctions of semiconductors and insulators", "design": {"substrate": "SrZn2As2", "film": "GaN", "fit": 1}, "method": "One abrupt interface between two stoichiometric slabs in vacuum, at 0 K, with the film strained to the substrate. Indices are on the axes of each space group's standard setting. Each crystal was relaxed beforehand in r²SCAN+rVV10 in VASP. The learned potential PET-MAD ranked its faces and endings, and with D3 chose the arrangement, and but for magnetic metals and some other magnets set the film's thinning and inner displacements and each slab's far face, which DFT holds as they are. r²SCAN+rVV10 in our DFT code (PAW, 480 eV, dipole correction) relaxed up to 6 Å on each side of the interface, and the same atoms of each slab alone, for up to three pairs of endings. The values are those of the pair with the highest work of separation less the cost of its two cuts, which is the potential's less what the bare slabs gain in DFT. Band edges are those of the unstrained bulk crystals in HSE06, plus any spin–orbit shift from r²SCAN in VASP, lined up by the atoms' potentials in each slab's middle, and followed to the interface along any field there.", "check_against_measurements": {"summary": "The valence offsets were compared with published measurements on 103 pairs, whatever face was measured, and the conduction offsets on 40, many of them derived from measured gaps. They were 0.91 and 0.93 eV off (root mean square). Half of the valence offsets were within 0.38 eV, but 19 missed by over 1 eV, and the worst by 3.9 eV. Sorted afterwards, those with a face that is said to be made neutral by a partly filled plane, or with a warning of a field, did no better than predicting no change, and those with a gap of over 6 eV were about 1.2 eV off. The work and the dipole are unchecked. About a fifth of the library was added after this comparison: most of its magnets, ordered alloys and semimetals, every crystal of over 24 atoms, and those with Pr, Nd or a noble gas.", "properties": {"valence offset": {"bar": "missed, with a mean error in a change of 0.92 eV, against a bar of 0.35 and 1.76 for predicting no change", "least_change_taken_as_resolved": "0.95 eV"}, "conduction offset": {"bar": "missed, with a mean error in a change of 0.70 eV, against a bar of 0.35 and 1.42 for predicting no change", "least_change_taken_as_resolved": "0.95 eV"}}}, "warnings": ["Nothing tests how far the two crystals would react in time, or whether this interface could be grown. Other faces, endings or oxygen contents can give very different values."], "substrate": {"formula": "SrZn2As2", "space_group": "P-3m1", "lattice_lengths_A": [4.202, 4.202, 7.247], "face": "(10-11)", "cells_in_the_ending": 1, "outer_planes_before_relaxing": "Zn, SrAs at 0.9 Å, As at 1.2 Å, Zn at 1.9 Å", "on_the_relaxed_bare_face": "each element's outermost atom lies at a depth of 0.0 Å for Zn, 0.1 Å for As and 0.3 Å for Sr", "hse06_gap_eV": 1.09, "r2scan_rvv10_gap_without_spin_orbit_coupling_eV": 0.73, "spin_orbit_coupling_included": true, "bare_ionisation_energy_eV": 3.84, "bare_electron_affinity_eV": 2.75}, "film": {"formula": "GaN", "space_group": "P6_3mc", "lattice_lengths_A": [3.182, 3.182, 5.183], "face": "(10-10)", "cells_in_the_ending": 1, "outer_planes_before_relaxing": "GaN, GaN at 0.9 Å, GaN at 2.8 Å", "on_the_relaxed_bare_face": "each element's outermost atom lies at a depth of 0.0 Å for N and 0.2 Å for Ga", "note": "The lattice lengths are the unstrained crystal's, and the bare levels the strained film's.", "hse06_gap_eV": 3.2, "r2scan_rvv10_gap_without_spin_orbit_coupling_eV": 2.32, "spin_orbit_coupling_included": true, "bare_ionisation_energy_eV": 6.46, "bare_electron_affinity_eV": 3.26}, "fit": "4 cells of GaN(10-10) on 2 of SrZn₂As₂(10-11), with [2-423] along [2-1-1-3], in 68.2 Å² and 182 atoms; the film is strained by +4.3% and −0.9% in the plane and −1.3% along its normal", "values": {"valence_offset_eV": -2.03, "conduction_offset_eV": 0.08, "work_of_separation_J_per_m2": 1.03, "shortest_distance_across_A": 1.98, "interface_dipole_eV": 0.59, "alignment": "between types I and II, as the two conduction edges are nearly level"}, "standard_errors": {}, "definitions": {"valence_offset_eV": "The film's valence edge less the substrate's.", "conduction_offset_eV": "The film's conduction edge less the substrate's.", "work_of_separation_J_per_m2": "The energy to part the interface into two relaxed slabs, with the film still strained.", "shortest_distance_across_A": "The shortest distance between an atom of the substrate and one of the film.", "interface_dipole_eV": "How far joining raises the film's levels against the substrate's, from where a common vacuum level puts them."}, "search": ["the learned potential PET-MAD, with D3's dispersion, relaxed 32 placings, and has a work of separation of 1.10 J/m² for this one", "SrZn₂As₂ ends, before relaxing and in one cell of its face, in Zn, SrAs at 0.9 Å, As at 1.2 Å, Zn at 1.9 Å", "GaN ends, before relaxing and in one cell of its face, in GaN, GaN at 0.9 Å, GaN at 2.8 Å"], "other_endings": [], "bonding": "shortest distance across 1.98 Å (N–Zn, the film's atom first); contacts within 1.17 times their covalent radii and 0.7 Å of both atoms' shortest: N–Zn 2.9 per nm² at 1.98–2.10 Å, N–Sr 2.9 per nm² at 2.60–2.99 Å, Ga–As 4.4 per nm² at 2.64–2.75 Å, Ga–Zn 1.5 per nm² at 2.64 Å, Ga–Sr 1.5 per nm² at 3.22 Å", "structure": {"cell_A": [[2.101, 8.109, 0.0], [-8.404, 0.0, 0.0], [0.0, 0.0, 53.76]], "symbols": "Zn As Sr As Zn Zn As Sr As Zn Zn As Sr As Zn Zn As Sr As Zn Zn As Sr As Zn Zn As Sr As Zn Zn As Sr As Zn Zn As Sr As Zn Zn As Sr As Zn Zn As Sr As Zn Zn As Sr As Zn Zn As Sr As Zn Zn As Sr As Zn Zn As Sr As Zn Ga N Ga N Ga N Ga N Ga N Ga N Ga N Ga N Ga N Ga N Ga N Ga N Ga N Ga N Ga N Ga N Ga N Ga N Ga N Ga N Ga N Ga N Ga N Ga N Ga N Ga N Ga N Ga N Ga N Ga N Ga N Ga N Ga N Ga N Ga N Ga N Ga N Ga N Ga N Ga N Ga N Ga N Ga N Ga N Ga N Ga N Ga N Ga N Ga N Ga N Ga N Ga N Ga N Ga N Ga N Ga N", "substrate_atoms": 70, "positions_from_the_learned_potential_A": [[-4.21, 2.88, 7.06], [-2.11, 4.11, 7.21], [-4.21, 6.38, 7.4], [-4.21, 0.54, 7.59], [-2.11, 1.65, 8.52], [-2.1, 4.52, 9.73], [-4.2, 5.74, 10.47], [-2.11, 8.04, 10.7], [-2.1, 2.23, 10.94], [-4.2, 3.44, 11.65], [-4.2, 6.19, 12.98], [-2.1, 7.38, 13.74], [-2.1, 1.58, 13.94], [-4.2, 3.88, 14.14], [-2.1, 5.07, 14.9], [-2.1, 7.83, 16.23], [-2.1, 0.91, 16.99], [-4.2, 3.21, 17.19], [-2.1, 5.51, 17.39], [-4.2, 6.7, 18.16], [-2.1, 1.35, 19.49], [-4.2, 2.54, 20.25], [-2.1, 4.84, 20.45], [-4.2, 7.15, 20.65], [-4.2, 0.23, 21.41], [-4.2, 2.98, 22.74], [-2.1, 4.2, 23.47], [-4.19, 6.53, 23.61], [-4.15, 0.66, 23.89], [-2.18, 1.97, 24.74], [-2.21, 4.7, 26.01], [-4.24, 6.13, 26.54], [-1.86, 7.93, 27.31], [-2.09, 2.57, 27.25], [-4.79, 4.18, 27.75], [-0.0, 2.88, 7.06], [-6.31, 4.11, 7.21], [-0.01, 6.38, 7.4], [-0.01, 0.54, 7.59], [-6.31, 1.65, 8.52], [-6.3, 4.52, 9.73], [-0.0, 5.74, 10.47], [-6.31, 8.04, 10.7], [-6.31, 2.23, 10.94], [0.0, 3.44, 11.65], [-0.0, 6.19, 12.98], [-6.3, 7.38, 13.74], [-6.3, 1.58, 13.94], [-0.0, 3.88, 14.14], [-6.3, 5.07, 14.9], [-6.3, 7.83, 16.23], [-6.3, 0.91, 16.99], [0.0, 3.21, 17.19], [-6.3, 5.51, 17.39], [0.0, 6.7, 18.16], [-6.3, 1.35, 19.49], [0.0, 2.54, 20.25], [-6.3, 4.84, 20.45], [-0.0, 7.15, 20.65], [0.0, 0.23, 21.41], [-0.0, 2.98, 22.74], [-6.31, 4.14, 23.47], [-0.02, 6.47, 23.75], [-0.05, 0.71, 23.93], [-6.25, 1.77, 24.58], [-6.28, 4.9, 25.78], [0.08, 5.62, 26.95], [-0.1, 0.19, 27.01], [-5.99, 2.13, 27.02], [0.36, 3.23, 27.83], [-6.33, 4.22, 46.48], [0.96, 5.64, 46.7], [-0.72, 5.1, 45.97], [-1.91, 6.64, 45.92], [-7.57, 3.1, 44.01], [-0.36, 4.63, 44.03], [-2.03, 4.09, 43.18], [-3.24, 5.64, 43.2], [-6.24, 4.1, 41.34], [0.96, 5.64, 41.32], [-0.73, 5.11, 40.45], [-1.93, 6.66, 40.47], [-7.56, 3.09, 38.62], [-0.35, 4.63, 38.6], [-2.04, 4.1, 37.73], [-3.24, 5.64, 37.75], [-6.24, 4.1, 35.9], [0.96, 5.64, 35.88], [-0.73, 5.11, 35.01], [-1.93, 6.66, 35.03], [-7.56, 3.08, 33.19], [-0.36, 4.62, 33.17], [-2.06, 4.13, 32.3], [-3.26, 5.67, 32.27], [-6.23, 4.08, 30.51], [0.97, 5.61, 30.51], [-0.73, 5.22, 29.59], [-1.92, 6.69, 29.57], [-0.55, 2.19, 46.48], [-1.66, 3.61, 46.7], [-3.34, 3.07, 45.97], [-4.54, 4.61, 45.92], [-1.79, 1.07, 44.01], [-2.98, 2.61, 44.03], [-4.66, 2.06, 43.18], [-5.86, 3.61, 43.2], [-0.47, 2.07, 41.34], [-1.67, 3.62, 41.32], [-3.36, 3.09, 40.45], [-4.56, 4.63, 40.47], [-1.78, 1.06, 38.62], [-2.98, 2.6, 38.6], [-4.67, 2.07, 37.73], [-5.87, 3.62, 37.75], [-0.47, 2.07, 35.9], [-1.67, 3.62, 35.88], [-3.36, 3.09, 35.01], [-4.56, 4.63, 35.03], [-1.78, 1.06, 33.19], [-2.97, 2.61, 33.14], [-4.66, 2.08, 32.29], [-5.87, 3.61, 32.35], [-0.52, 2.07, 30.5], [-1.63, 3.66, 30.44], [-3.27, 3.04, 29.61], [-4.53, 4.51, 29.67], [-3.71, 6.24, 46.48], [-4.81, 7.66, 46.7], [-6.49, 7.12, 45.97], [-1.39, 0.55, 45.92], [-4.94, 5.13, 44.01], [-6.13, 6.66, 44.03], [0.59, 6.12, 43.18], [-0.61, 7.66, 43.2], [-3.62, 6.13, 41.34], [-4.82, 7.67, 41.32], [-6.51, 7.14, 40.45], [-1.4, 0.57, 40.47], [-4.93, 5.11, 38.62], [-6.13, 6.66, 38.6], [0.58, 6.13, 37.73], [-0.62, 7.67, 37.75], [-3.62, 6.13, 35.9], [-4.82, 7.67, 35.88], [-6.51, 7.14, 35.01], [-1.4, 0.57, 35.03], [-4.92, 5.11, 33.18], [-6.12, 6.66, 33.14], [0.56, 6.12, 32.37], [-0.62, 7.67, 32.34], [-3.58, 6.11, 30.35], [-4.77, 7.69, 30.36], [1.84, 7.19, 30.01], [-1.37, 0.51, 29.65], [-3.18, 0.16, 46.48], [-4.29, 1.58, 46.7], [-5.97, 1.04, 45.97], [-7.17, 2.58, 45.92], [-2.31, 7.15, 44.01], [-5.61, 0.58, 44.03], [-7.29, 0.03, 43.18], [-0.08, 1.58, 43.2], [-3.09, 0.05, 41.34], [-4.29, 1.59, 41.32], [-5.98, 1.06, 40.45], [-7.18, 2.6, 40.47], [-2.31, 7.14, 38.62], [-5.61, 0.57, 38.6], [-7.29, 0.05, 37.73], [-0.09, 1.59, 37.75], [-3.09, 0.05, 35.9], [-4.29, 1.59, 35.88], [-5.98, 1.06, 35.01], [-7.18, 2.6, 35.03], [-2.32, 7.13, 33.18], [-5.59, 0.58, 33.15], [-7.27, 0.07, 32.32], [-0.1, 1.58, 32.34], [-3.09, 0.01, 30.48], [-4.3, 1.56, 30.38], [-6.07, 1.23, 29.57], [-7.3, 2.69, 29.7]], "relaxed_positions_A": [[-4.21, 2.88, 7.06], [-2.11, 4.11, 7.21], [-4.21, 6.38, 7.4], [-4.21, 0.54, 7.59], [-2.11, 1.65, 8.52], [-2.1, 4.52, 9.73], [-4.2, 5.74, 10.47], [-2.11, 8.04, 10.7], [-2.1, 2.23, 10.94], [-4.2, 3.44, 11.65], [-4.2, 6.19, 12.98], [-2.1, 7.38, 13.74], [-2.1, 1.58, 13.94], [-4.2, 3.88, 14.14], [-2.1, 5.07, 14.9], [-2.1, 7.83, 16.23], [-2.1, 0.91, 16.99], [-4.2, 3.21, 17.19], [-2.1, 5.51, 17.39], [-4.2, 6.7, 18.16], [-2.1, 1.35, 19.49], [-4.2, 2.54, 20.25], [-2.1, 4.84, 20.45], [-4.2, 7.15, 20.65], [-4.2, 0.23, 21.41], [-4.2, 2.98, 22.74], [-2.11, 4.2, 23.49], [-4.19, 6.52, 23.62], [-4.14, 0.64, 23.89], [-2.17, 1.95, 24.71], [-2.22, 4.7, 26.01], [-4.27, 6.15, 26.56], [-1.89, 7.95, 27.31], [-2.12, 2.56, 27.27], [-4.78, 4.17, 27.76], [-0.0, 2.88, 7.06], [-6.31, 4.11, 7.21], [-0.01, 6.38, 7.4], [-0.01, 0.54, 7.59], [-6.31, 1.65, 8.52], [-6.3, 4.52, 9.73], [-0.0, 5.74, 10.47], [-6.31, 8.04, 10.7], [-6.31, 2.23, 10.94], [0.0, 3.44, 11.65], [0.0, 6.19, 12.98], [-6.3, 7.38, 13.74], [-6.3, 1.58, 13.94], [0.0, 3.88, 14.14], [-6.3, 5.07, 14.9], [-6.3, 7.83, 16.23], [-6.3, 0.91, 16.99], [0.0, 3.21, 17.19], [-6.3, 5.51, 17.39], [0.0, 6.7, 18.16], [-6.3, 1.35, 19.49], [0.0, 2.54, 20.25], [-6.3, 4.84, 20.45], [0.0, 7.15, 20.65], [0.0, 0.23, 21.41], [0.0, 2.98, 22.74], [-6.31, 4.12, 23.49], [-0.02, 6.46, 23.73], [-0.04, 0.71, 23.93], [-6.24, 1.74, 24.58], [-6.29, 4.88, 25.81], [0.05, 5.62, 26.96], [-0.11, 0.21, 26.99], [-6.01, 2.13, 27.03], [0.34, 3.22, 27.86], [-6.33, 4.23, 46.5], [0.97, 5.65, 46.72], [-0.71, 5.11, 45.98], [-1.91, 6.65, 45.93], [-7.56, 3.11, 44.02], [-0.35, 4.65, 44.05], [-2.03, 4.1, 43.2], [-3.23, 5.65, 43.21], [-6.24, 4.11, 41.36], [0.97, 5.66, 41.34], [-0.72, 5.13, 40.47], [-1.92, 6.67, 40.49], [-7.55, 3.1, 38.63], [-0.35, 4.64, 38.62], [-2.04, 4.11, 37.75], [-3.24, 5.66, 37.76], [-6.24, 4.11, 35.91], [0.97, 5.66, 35.89], [-0.72, 5.13, 35.02], [-1.92, 6.67, 35.04], [-7.55, 3.09, 33.2], [-0.36, 4.63, 33.19], [-2.05, 4.15, 32.3], [-3.25, 5.67, 32.29], [-6.23, 4.1, 30.52], [0.98, 5.63, 30.52], [-0.72, 5.24, 29.57], [-1.91, 6.7, 29.59], [-0.55, 2.2, 46.5], [-1.66, 3.62, 46.72], [-3.34, 3.08, 45.98], [-4.53, 4.62, 45.93], [-1.78, 1.08, 44.02], [-2.98, 2.62, 44.05], [-4.65, 2.07, 43.2], [-5.86, 3.62, 43.21], [-0.46, 2.09, 41.36], [-1.66, 3.63, 41.34], [-3.35, 3.1, 40.47], [-4.55, 4.64, 40.49], [-1.77, 1.07, 38.63], [-2.97, 2.61, 38.62], [-4.66, 2.09, 37.75], [-5.86, 3.63, 37.76], [-0.46, 2.09, 35.91], [-1.66, 3.63, 35.89], [-3.35, 3.1, 35.02], [-4.55, 4.64, 35.04], [-1.78, 1.07, 33.2], [-2.97, 2.62, 33.15], [-4.65, 2.09, 32.29], [-5.86, 3.62, 32.37], [-0.5, 2.08, 30.52], [-1.62, 3.67, 30.45], [-3.25, 3.05, 29.61], [-4.52, 4.52, 29.69], [-3.7, 6.26, 46.5], [-4.81, 7.68, 46.72], [-6.49, 7.14, 45.98], [-1.38, 0.57, 45.93], [-4.93, 5.14, 44.02], [-6.13, 6.67, 44.05], [0.6, 6.13, 43.2], [-0.6, 7.68, 43.21], [-3.61, 6.14, 41.36], [-4.81, 7.68, 41.34], [-6.5, 7.16, 40.47], [-1.4, 0.59, 40.49], [-4.93, 5.13, 38.63], [-6.13, 6.67, 38.62], [0.59, 6.14, 37.75], [-0.61, 7.68, 37.76], [-3.61, 6.14, 35.91], [-4.81, 7.68, 35.89], [-6.5, 7.16, 35.02], [-1.4, 0.59, 35.04], [-4.91, 5.12, 33.19], [-6.11, 6.67, 33.16], [0.56, 6.13, 32.38], [-0.62, 7.68, 32.36], [-3.58, 6.11, 30.36], [-4.76, 7.7, 30.4], [1.84, 7.21, 30.01], [-1.36, 0.53, 29.69], [-3.17, 0.17, 46.5], [-4.28, 1.59, 46.72], [-5.96, 1.05, 45.98], [-7.16, 2.59, 45.93], [-2.31, 7.17, 44.02], [-5.6, 0.59, 44.05], [-7.28, 0.05, 43.2], [-0.08, 1.59, 43.21], [-3.09, 0.06, 41.36], [-4.29, 1.6, 41.34], [-5.98, 1.07, 40.47], [-7.18, 2.61, 40.49], [-2.3, 7.15, 38.63], [-5.6, 0.59, 38.62], [-7.29, 0.06, 37.75], [-0.09, 1.6, 37.76], [-3.09, 0.06, 35.91], [-4.29, 1.6, 35.89], [-5.98, 1.07, 35.02], [-7.18, 2.61, 35.04], [-2.31, 7.14, 33.19], [-5.58, 0.59, 33.17], [-7.26, 0.08, 32.33], [-0.09, 1.59, 32.37], [-3.09, 0.02, 30.48], [-4.29, 1.57, 30.4], [-6.06, 1.24, 29.57], [-7.29, 2.7, 29.73]], "largest_force_eV_per_A": 0.055}, "run_times": ["structure search with the learned potential PET-MAD and D3 (182 atoms): 400 s on 16 vCPUs (Intel Xeon).", "r²SCAN+rVV10 potentials and edges of a bulk crystal in our DFT code, 2 runs (4 to 5 atoms): 5 to 6 s each on 16 vCPUs (AMD EPYC, Intel Xeon).", "HSE06 band edges of a bulk crystal in our DFT code, 2 runs (4 to 5 atoms): 7 to 9 s each on 16 vCPUs (AMD EPYC, Intel Xeon).", "r²SCAN+rVV10 relaxation of a slab in our DFT code, 3 runs (70 to 182 atoms): 68 to 492 s each on 16 vCPUs (Intel Xeon).", "r²SCAN+rVV10 single point of a slab in our DFT code (182 atoms): 363 s on 60 vCPUs (Intel Xeon).", "r²SCAN+rVV10 single point of a slab in our DFT code, 2 runs (70 to 112 atoms): 85 to 116 s each on 16 vCPUs (Intel Xeon)."]}